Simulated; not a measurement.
{"material": "I-4 Ni₃P(110) on P6₃/mmc BN(0001)", "family": "metals on semiconductors and insulators", "design": {"substrate": "BN", "film": "Ni3P", "fit": 1}, "method": "One abrupt interface between two stoichiometric slabs in vacuum, at 0 K, with the film strained to the substrate. Indices are on the axes of each space group's standard setting. Each crystal was relaxed beforehand in r²SCAN+rVV10 in VASP. The learned potential PET-MAD ranked its faces and endings, and with D3 chose the arrangement, and but for magnetic metals and some other magnets set the film's thinning and inner displacements and each slab's far face, which DFT holds as they are. r²SCAN+rVV10 in our DFT code (PAW, 480 eV, dipole correction) relaxed up to 6 Å on each side of the interface, and the same atoms of each slab alone, for up to three pairs of endings. The values are those of the pair with the highest work of separation less the cost of its two cuts, which is the potential's less what the bare slabs gain in DFT. Band edges are those of the unstrained bulk crystals in HSE06, plus any spin–orbit shift from r²SCAN in VASP, lined up by the atoms' potentials in each slab's middle, and followed to the interface along any field there.", "check_against_measurements": {"summary": "The barriers were compared with published measurements on 249 pairs, whatever face was measured and with a pair's two barriers related by its measured gap, and were 0.45 eV off for electrons and 0.53 for holes (root mean square), with the largest misses on wide gaps. Their differences between two substrates under one metal beat predicting none, though for electrons only narrowly without the gaps of over 5 eV, but those between two metals on one substrate didn't: they were 0.44 eV off against 0.38, though 70% of those measured at 0.2 eV or more had the right sign. The works were compared with those of 62 pairs, mostly from liquid drops on ceramics or glass and then raised by 28% (the median by which the solid metals' calculated surface energies exceed their liquids' measured surface tensions), and were 0.76 J/m² too high on average, most of all on nitrides, SiC and diamond, and their differences were worse than predicting none (1.04 against 0.54 J/m²). The dipole is unchecked. Where two metals' barriers were calculated to differ by 0.65 eV or more, the measured difference was typically a third of that, so a ranking of metals is the calculation's, and may not hold in real contacts. The 25 electron barriers that were calculated at 0.6 eV or less, with 1.5 eV or more for holes, were 0.5 eV too low on average. About a fifth of the library was added after this comparison: most of its magnets, ordered alloys and semimetals, every crystal of over 24 atoms, and those with Pr, Nd or a noble gas. Eleven electron barriers with those metals, seven of them Cr's, were then 0.77 eV off, or 0.43 without Cr on BN, which was 2.2 eV too low. Three more were stopped unfinished.", "properties": {"electron barrier": {"bar": "missed, with an error in a change of substrate of 0.63 eV, against a bar of 0.40 and 1.31 for predicting no change", "least_change_taken_as_resolved": "0.65 eV"}, "hole barrier": {"bar": "missed, with an error in a change of substrate of 0.80 eV, against a bar of 0.40 and 1.71 for predicting no change", "least_change_taken_as_resolved": "0.8 eV"}}, "failed": {"a barrier's change between two metals on one substrate": "an error of 0.44 eV, against a bar of 0.40 and 0.38 for predicting no change", "work of separation": "an error in a change of 1.04 J/m², against a bar of 0.45 and 0.54 for predicting no change"}}, "known_limit": "Against measurements of liquid metals on crystals with a gap, this method's works of separation did worse than predicting no change. They are those of ideal, clean faces, and can be many times the measured ones, above all on diamond, SiC and nitrides.", "warnings": ["Nothing tests how far the two crystals would react in time, or whether this interface could be grown. Other faces, endings or oxygen contents can give very different values."], "substrate": {"formula": "BN", "space_group": "P6_3/mmc", "lattice_lengths_A": [2.502, 2.502, 6.471], "face": "(0001)", "cells_in_the_ending": 1, "outer_planes_before_relaxing": "BN, BN at 3.2 Å", "on_the_relaxed_bare_face": "each element's outermost atom lies at a depth of 0.0 Å for B and 0.0 Å for N", "hse06_gap_eV": 5.52, "r2scan_rvv10_gap_without_spin_orbit_coupling_eV": 4.72, "spin_orbit_coupling_included": false, "bare_ionisation_energy_eV": 6.58, "bare_electron_affinity_eV": 1.07}, "film": {"formula": "Ni3P", "space_group": "I-4", "lattice_lengths_A": [8.844, 8.844, 4.317], "face": "(110)", "cells_in_the_ending": 1, "outer_planes_before_relaxing": "Ni₂, NiP at 0.4 Å, P at 1.0 Å, Ni at 1.3 Å", "on_the_relaxed_bare_face": "each element's outermost atom lies at a depth of 0.0 Å for Ni and 0.2 Å for P", "note": "The lattice lengths are the unstrained crystal's, and the bare levels the strained film's.", "bare_work_function_eV": 4.89}, "fit": "1 cell of Ni₃P(110) on 5 of BN(0001), with [001] along [1-100], in 27.1 Å² and 92 atoms; the film is strained by +0.4% and +0.0% in the plane and +0.0% along its normal", "values": {"electron_barrier_eV": 2.98, "hole_barrier_eV": 2.53, "work_of_separation_J_per_m2": 0.52, "shortest_distance_across_A": 2.96, "interface_dipole_eV": 0.84}, "standard_errors": {}, "definitions": {"electron_barrier_eV": "The substrate's conduction edge less the Fermi level.", "hole_barrier_eV": "The Fermi level less the substrate's valence edge.", "work_of_separation_J_per_m2": "The energy to part the interface into two relaxed slabs, with the film still strained.", "shortest_distance_across_A": "The shortest distance between an atom of the substrate and one of the film.", "interface_dipole_eV": "How far joining raises the film's levels against the substrate's, from where a common vacuum level puts them."}, "search": ["the learned potential PET-MAD, with D3's dispersion, relaxed 32 placings, and has a work of separation of 0.40 J/m² for this one", "BN ends, before relaxing and in one cell of its face, in BN, BN at 3.2 Å", "Ni₃P ends, before relaxing and in one cell of its face, in Ni₂, NiP at 0.4 Å, P at 1.0 Å, Ni at 1.3 Å"], "other_endings": [], "bonding": "shortest distance across 2.96 Å (Ni–N, the film's atom first); contacts within 1.17 times their covalent radii and 0.7 Å of both atoms' shortest: none", "structure": {"cell_A": [[0.0, 4.334, 0.0], [-6.256, -2.167, 0.0], [0.0, 0.0, 44.8]], "symbols": "B N B N B N B N B N B N B N B N B N B N B N B N B N B N B N B N B N B N B N B N B N B N B N B N B N B N B N B N B N B N Ni Ni P Ni P Ni Ni Ni Ni Ni Ni P Ni P Ni Ni Ni Ni P Ni P Ni Ni Ni Ni Ni Ni P Ni P Ni Ni", "substrate_atoms": 60, "positions_from_the_learned_potential_A": [[-4.99, 1.44, 7.25], [-3.74, 0.72, 7.25], [-3.76, 0.71, 10.57], [-5.01, 1.44, 10.57], [-5.0, 1.44, 13.94], [-3.75, 0.72, 13.94], [-3.75, 0.72, 17.18], [-5.0, 1.44, 17.18], [-4.97, 1.43, 20.53], [-3.72, 0.71, 20.53], [-3.7, 0.7, 23.81], [-4.95, 1.42, 23.76], [-2.49, 1.44, 7.25], [-1.23, 0.72, 7.25], [-1.26, 0.71, 10.57], [-2.51, 1.44, 10.57], [-2.5, 1.44, 13.94], [-1.25, 0.72, 13.94], [-1.25, 0.72, 17.18], [-2.5, 1.44, 17.18], [-2.47, 1.43, 20.53], [-1.22, 0.71, 20.53], [-1.2, 0.69, 23.82], [-2.45, 1.42, 23.81], [-3.74, -0.72, 7.25], [-2.49, 2.89, 7.25], [-2.51, 2.88, 10.57], [-3.76, -0.73, 10.57], [-3.75, -0.72, 13.94], [-2.5, 2.89, 13.94], [-2.5, 2.89, 17.18], [-3.75, -0.72, 17.18], [-3.72, -0.73, 20.53], [-2.47, 2.88, 20.53], [-2.45, 2.86, 23.83], [-3.7, -0.75, 23.85], [-6.24, -0.72, 7.25], [-4.99, -1.44, 7.25], [-5.01, -1.45, 10.57], [-0.01, 1.44, 10.57], [0.0, 1.44, 13.94], [-5.0, -1.44, 13.94], [-5.0, -1.44, 17.18], [0.0, 1.44, 17.18], [-6.23, -0.73, 20.53], [-4.97, -1.46, 20.53], [-4.95, -1.47, 23.81], [-6.2, -0.75, 23.82], [-1.23, 3.61, 7.25], [-6.24, 0.72, 7.25], [-0.01, 2.88, 10.57], [-1.26, 3.6, 10.57], [-1.25, 3.61, 13.94], [0.0, 2.89, 13.94], [0.0, 2.89, 17.18], [-1.25, 3.61, 17.18], [-1.22, 3.6, 20.53], [-6.23, 0.71, 20.53], [-6.2, 0.7, 23.8], [-1.2, 3.58, 23.8], [-2.0, -0.61, 37.55], [-5.85, 0.57, 37.51], [-1.38, 1.57, 37.38], [-3.56, 1.65, 37.28], [-4.09, -0.53, 36.96], [-5.93, -1.68, 36.49], [-2.23, 0.58, 35.49], [-0.97, 2.78, 35.43], [-4.83, 0.6, 35.13], [-3.61, 2.77, 35.0], [-6.24, -1.62, 34.1], [-1.86, 1.76, 33.77], [-2.26, -0.42, 33.19], [-4.54, -0.58, 33.24], [-0.1, 2.77, 32.87], [-3.94, 1.57, 32.82], [-1.87, 1.58, 31.5], [-5.74, -1.57, 31.51], [-1.29, 3.76, 31.1], [-3.57, -0.41, 31.16], [-3.97, 1.76, 30.59], [-5.84, 0.54, 30.26], [-2.24, 2.77, 29.34], [-1.01, 0.61, 29.22], [-4.87, -1.54, 28.93], [-3.61, 0.58, 28.85], [-6.21, 0.52, 27.87], [-1.78, -0.5, 27.4], [-2.32, 1.68, 27.04], [-4.5, 1.59, 27.02], [-0.02, 0.6, 26.84], [-3.87, -0.58, 26.75]], "relaxed_positions_A": [[-4.99, 1.44, 7.25], [-3.74, 0.72, 7.25], [-3.76, 0.71, 10.57], [-5.01, 1.44, 10.57], [-5.0, 1.44, 13.94], [-3.75, 0.72, 13.94], [-3.75, 0.72, 17.18], [-5.0, 1.44, 17.18], [-4.97, 1.43, 20.49], [-3.72, 0.71, 20.49], [-3.71, 0.7, 23.78], [-4.96, 1.42, 23.74], [-2.49, 1.44, 7.25], [-1.23, 0.72, 7.25], [-1.26, 0.71, 10.57], [-2.51, 1.44, 10.57], [-2.5, 1.44, 13.94], [-1.25, 0.72, 13.94], [-1.25, 0.72, 17.18], [-2.5, 1.44, 17.18], [-2.47, 1.43, 20.49], [-1.22, 0.71, 20.49], [-1.2, 0.69, 23.79], [-2.45, 1.42, 23.78], [-3.74, -0.72, 7.25], [-2.49, 2.89, 7.25], [-2.51, 2.88, 10.57], [-3.76, -0.73, 10.57], [-3.75, -0.72, 13.94], [-2.5, 2.89, 13.94], [-2.5, 2.89, 17.18], [-3.75, -0.72, 17.18], [-3.72, -0.73, 20.49], [-2.47, 2.88, 20.49], [-2.45, 2.86, 23.8], [-3.71, -0.75, 23.81], [-6.24, -0.72, 7.25], [-4.99, -1.44, 7.25], [-5.01, -1.45, 10.57], [-0.01, 1.44, 10.57], [0.0, 1.44, 13.94], [-5.0, -1.44, 13.94], [-5.0, -1.44, 17.18], [0.0, 1.44, 17.18], [-6.23, -0.73, 20.49], [-4.97, -1.46, 20.49], [-4.96, -1.47, 23.79], [-6.21, -0.75, 23.79], [-1.23, 3.61, 7.25], [-6.24, 0.72, 7.25], [-0.01, 2.88, 10.57], [-1.26, 3.6, 10.57], [-1.25, 3.61, 13.94], [0.0, 2.89, 13.94], [0.0, 2.89, 17.18], [-1.25, 3.61, 17.18], [-1.22, 3.6, 20.49], [-6.23, 0.71, 20.49], [-6.21, 0.7, 23.77], [-1.2, 3.58, 23.77], [-2.01, -0.6, 37.57], [-5.86, 0.57, 37.52], [-1.39, 1.57, 37.4], [-3.57, 1.66, 37.29], [-4.11, -0.53, 36.98], [-5.94, -1.67, 36.5], [-2.24, 0.59, 35.51], [-0.98, 2.78, 35.44], [-4.84, 0.61, 35.14], [-3.62, 2.78, 35.02], [-6.25, -1.62, 34.11], [-1.87, 1.76, 33.78], [-2.27, -0.41, 33.21], [-4.55, -0.57, 33.25], [-0.11, 2.78, 32.89], [-3.95, 1.57, 32.84], [-1.87, 1.58, 31.51], [-5.74, -1.57, 31.53], [-1.3, 3.76, 31.1], [-3.58, -0.42, 31.16], [-3.99, 1.75, 30.59], [-5.86, 0.54, 30.25], [-2.24, 2.78, 29.34], [-0.99, 0.61, 29.22], [-4.85, -1.54, 28.92], [-3.6, 0.59, 28.86], [-6.19, 0.51, 27.85], [-1.76, -0.51, 27.38], [-2.31, 1.68, 27.07], [-4.49, 1.6, 27.0], [-0.01, 0.6, 26.83], [-3.85, -0.56, 26.77]], "largest_force_eV_per_A": 0.014}, "run_times": ["structure search with the learned potential PET-MAD and D3 (92 atoms): 276 s on 16 vCPUs (AMD EPYC).", "r²SCAN+rVV10 potentials and edges of a bulk crystal in our DFT code (4 atoms): 3 s on 16 vCPUs (AMD EPYC).", "HSE06 band edges of a bulk crystal in our DFT code (4 atoms): 4 s on 16 vCPUs (AMD EPYC).", "r²SCAN+rVV10 relaxation of a slab in our DFT code, 3 runs (32 to 92 atoms): 28 to 155 s each on 16 vCPUs (AMD EPYC).", "r²SCAN+rVV10 single point of a slab in our DFT code, 3 runs (32 to 92 atoms): 34 to 174 s each on 16 vCPUs (AMD EPYC)."]}